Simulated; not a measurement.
{"formula": "Ba3Pb2SbO9", "space_group": "P-1", "property": "Bader charges", "method": {"name": "r²SCAN, with Bader's analysis of the density", "program": "our DFT code", "known_error": "In our tests on over 100 crystals, our DFT code's and VASP's mean charges of an element differed by 0.01 e in the median, and by about 0.3 e at most, in perchlorates, where our DFT code's match a calculation with all the electrons."}, "notes": ["Sites are numbered by element in the order of the structure's list, and are given only where an element's atoms differ by 0.05 e or more.", "A Bader charge is not an oxidation state: in a salt it's usually smaller, and in an alloy it also counts how the atoms share the space.", "Our own script averages the atoms' charges, and gives any maximum of the density on a bond between two like atoms of a non-metal or metalloid to those atoms.", "Electrons between the atoms, as in an electride, count as an atom's unless the density has a maximum there.", "The values leave out spin–orbit coupling."], "caution": "The crystal's structure or ground state is in some doubt; see the notes after the results.", "values": {"mean_charges_e": {"Ba": 1.6, "Pb": 1.95, "Sb": 2.95, "O": -1.29}, "charges_of_unlike_sites_e": {"Pb1": 2.03, "Pb2": 2.0, "Pb3": 1.88, "O1": -1.32, "O2": -1.35, "O3": -1.32, "O4": -1.24, "O5": -1.31, "O6": -1.24, "O7": -1.32, "O8": -1.24, "O9": -1.32}, "mean_basin_volumes_Å3": {"Ba": 23.2, "Pb": 14.3, "Sb": 9.2, "O": 14.0}}, "structure": {"cell": {"a": 6.019, "b": 6.021, "c": 13.559, "alpha": 77.19, "beta": 77.28, "gamma": 90}, "sites": [["Ba", "2i", 0.085, 0.5838, 0.8312], ["Ba", "2i", 0.2499, 0.7507, 0.5], ["Ba", "2i", 0.4153, 0.9148, 0.1688], ["Pb", "1a", 0, 0, 0], ["Pb", "1e", 0.5, 0.5, 0], ["Pb", "2i", 0.3319, 0.332, 0.3361], ["Sb", "2i", 0.167, 0.1671, 0.6659], ["O", "2i", 0.0401, 0.5718, 0.3397], ["O", "2i", 0.0901, 0.0985, 0.8208], ["O", "2i", 0.0917, 0.0426, 0.334], ["O", "2i", 0.1983, 0.2929, 0.0024], ["O", "2i", 0.2451, 0.2362, 0.5089], ["O", "2i", 0.2952, 0.8017, 0.9977], ["O", "2i", 0.3768, 0.9085, 0.6661], ["O", "2i", 0.4159, 0.4239, 0.1683], ["O", "2i", 0.4281, 0.3796, 0.6605]], "relaxed_in": "r²SCAN", "starting_structure": "a guess, made by putting other elements into another crystal's structure, and relaxing or resizing it with learned potentials"}, "ground_state": {"method": "r²SCAN", "program": "our DFT code", "energy_above_hull_meV_per_atom": 0, "magnetic_order": "none"}, "notes_on_the_results": {"notes": ["The remaining notes are on the crystal's structure and ground state.", "By the formula's charges, its Sb has a partly filled s shell, so in the real crystal those ions may split into two valences and open a gap. In our tests BaBiO₃, SrBiO₃ and BiO₂ were metals with one Bi site, but had gaps in lower forms with two."]}, "run_times": {"this_property": ["Our DFT code, r²SCAN single point with Bader charges (30 atoms, 210 k-points): 97 s on 16 vCPUs (Intel Xeon)."]}}